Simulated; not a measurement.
{"series": "Sn clusters on Ru(0001)", "what_changes": "the number of atoms", "about": "These values are gathered from the members' own records, and the series may have further members that aren't given here. A pair of members is compared in the methods that have both. The methods disagree on it if two put it in opposite orders, each by more than any stated margin, and it's otherwise too close to tell if one is within that margin. Signs are counted likewise. A percentage is null where the mean size is within the margin. Agreement between methods doesn't show that they're right.", "quantities": [{"quantity": "binding of the last atom, against a lone adatom, in eV", "methods_and_checks": ["Slab DFT in our DFT code, on the lowest flat and heaped clusters that a search with learned potentials and DFT found. Each semilocal method relaxed those, and any hybrid's or VASP's values are single points. A positive binding is a gain. One that breaks or much stretches a bond of the slab counts as reacted, and is used only where no other was found, or where most clusters react. A cluster is heaped if an atom sits on top of others, or stands over 1.2 Å above one and clearly further from the slab, so an upright one counts. Any other is called flat, and can be tilted, puckered or even three-dimensional. Either may be a saddle. This method missed our own marks against measurements. In r²SCAN+rVV10, dimers' binding on metals had a median error of 47% (0.09 eV; always guessing the measured median gives 34%), too strong in 6 of 14, with the right sign in 10 of 11 changes over 0.1 eV. Lone atoms' binding, nearly all on metals, had a median error of 26% (0.53 eV; always guessing the measured median gives 15%), too strong in 21 of 26, with the right sign in 48 of 62 changes over 0.1 eV. Whether the flat cluster of six is the lower gave the observed wetting in 50 of 59 pairs, and wrongly said 'wets' in 9 and 'does not wet' in 0, while guessing that metals alone are wetted gets 50. No nitride, silica or passivated face was among these. The search can miss a form's lowest cluster, and the slab, its mesh or a sheet's cell can be too small. A search of twice the effort from another seed, on 25 random pairs whose surface mostly stays intact, ended over 0.1 eV lower for 8 of 129 structures and as much higher for 1 (by at most 1.2 eV, or 11% of that one's binding against free atoms). It found 6 forms that the first hadn't, and missed 3. With a denser mesh (and a metal one layer thicker) or a wider sheet, the binding per atom of 12 clusters of four against free atoms moved by at most 0.09 eV (2%). Heaped less flat moved by at most 0.11 eV (10% of its mean size), but for one case whose new search missed the lowest heap, by 2.0 eV."], "members": [{"member": "2 atoms", "note": "Its own record lists doubts.", "r²SCAN+rVV10": 0.15, "RPBE": 0.13, "PBEsol": 0.18}, {"member": "3 atoms", "note": "Its own record lists doubts.", "r²SCAN+rVV10": 0.26, "RPBE": 0.22, "PBEsol": 0.32}, {"member": "4 atoms", "note": "Its own record lists doubts.", "r²SCAN+rVV10": 0.24, "RPBE": 0.15, "PBEsol": 0.24}, {"member": "5 atoms", "note": "Its own record lists doubts.", "r²SCAN+rVV10": 0.18, "RPBE": 0.09, "PBEsol": 0.18}, {"member": "6 atoms", "note": "Its own record lists doubts.", "r²SCAN+rVV10": 0.19, "RPBE": 0.09, "PBEsol": 0.24}], "agreement": {"margin": 0.05, "all methods": {"on_each_member's_sign": {"agree": 5, "disagree": 0}, "on_each_pair's_order": {"agree": 4, "disagree": 0, "too_close_to_tell": 6}}, "RPBE against r²SCAN+rVV10": {"on_each_member's_sign": {"agree": 5, "disagree": 0}, "on_each_pair's_order": {"agree": 4, "disagree": 0, "too_close_to_tell": 6}, "mean_difference": -0.068, "mean_absolute_difference_as_percent_of_the_mean_size": 33.3, "mean_absolute_difference_in_changes_between_members_as_percent_of_their_mean_size": 75.0}, "PBEsol against r²SCAN+rVV10": {"on_each_member's_sign": {"agree": 5, "disagree": 0}, "on_each_pair's_order": {"agree": 5, "disagree": 0, "too_close_to_tell": 5}, "mean_difference": 0.028, "mean_absolute_difference_as_percent_of_the_mean_size": 13.7, "mean_absolute_difference_in_changes_between_members_as_percent_of_their_mean_size": 60.7}}}, {"quantity": "heaped less flat, for the whole cluster (positive if flat is lower), in eV", "methods_and_checks": ["Slab DFT in our DFT code, on the lowest flat and heaped clusters that a search with learned potentials and DFT found. Each semilocal method relaxed those, and any hybrid's or VASP's values are single points. A positive binding is a gain. One that breaks or much stretches a bond of the slab counts as reacted, and is used only where no other was found, or where most clusters react. A cluster is heaped if an atom sits on top of others, or stands over 1.2 Å above one and clearly further from the slab, so an upright one counts. Any other is called flat, and can be tilted, puckered or even three-dimensional. Either may be a saddle. This method missed our own marks against measurements. In r²SCAN+rVV10, dimers' binding on metals had a median error of 47% (0.09 eV; always guessing the measured median gives 34%), too strong in 6 of 14, with the right sign in 10 of 11 changes over 0.1 eV. Lone atoms' binding, nearly all on metals, had a median error of 26% (0.53 eV; always guessing the measured median gives 15%), too strong in 21 of 26, with the right sign in 48 of 62 changes over 0.1 eV. Whether the flat cluster of six is the lower gave the observed wetting in 50 of 59 pairs, and wrongly said 'wets' in 9 and 'does not wet' in 0, while guessing that metals alone are wetted gets 50. No nitride, silica or passivated face was among these. The search can miss a form's lowest cluster, and the slab, its mesh or a sheet's cell can be too small. A search of twice the effort from another seed, on 25 random pairs whose surface mostly stays intact, ended over 0.1 eV lower for 8 of 129 structures and as much higher for 1 (by at most 1.2 eV, or 11% of that one's binding against free atoms). It found 6 forms that the first hadn't, and missed 3. With a denser mesh (and a metal one layer thicker) or a wider sheet, the binding per atom of 12 clusters of four against free atoms moved by at most 0.09 eV (2%). Heaped less flat moved by at most 0.11 eV (10% of its mean size), but for one case whose new search missed the lowest heap, by 2.0 eV."], "members": [{"member": "4 atoms", "note": "Its own record lists doubts.", "r²SCAN+rVV10": 1.47, "RPBE": 1.19, "PBEsol": 1.43}, {"member": "5 atoms", "note": "Its own record lists doubts.", "r²SCAN+rVV10": 1.43, "RPBE": 1.16, "PBEsol": 1.35}, {"member": "6 atoms", "note": "Its own record lists doubts.", "r²SCAN+rVV10": 1.63, "RPBE": 1.27, "PBEsol": 1.54}], "agreement": {"margin": 0.05, "all methods": {"on_each_member's_sign": {"agree": 3, "disagree": 0}, "on_each_pair's_order": {"agree": 2, "disagree": 0, "too_close_to_tell": 1}}, "RPBE against r²SCAN+rVV10": {"on_each_member's_sign": {"agree": 3, "disagree": 0}, "on_each_pair's_order": {"agree": 2, "disagree": 0, "too_close_to_tell": 1}, "mean_difference": -0.303, "mean_absolute_difference_as_percent_of_the_mean_size": 20.1, "mean_absolute_difference_in_changes_between_members_as_percent_of_their_mean_size": 45.0}, "PBEsol against r²SCAN+rVV10": {"on_each_member's_sign": {"agree": 3, "disagree": 0}, "on_each_pair's_order": {"agree": 2, "disagree": 0, "too_close_to_tell": 1}, "mean_difference": -0.07, "mean_absolute_difference_as_percent_of_the_mean_size": 4.6, "mean_absolute_difference_in_changes_between_members_as_percent_of_their_mean_size": 25.0}}}]}